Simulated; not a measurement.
{"series": "Ordered monolayers: R–NH₂ → RNH₂*; bare Cu(111); 4.55 molecules per nm²", "what_changes": "the tail", "about": "These values are gathered from the members' own records, and the series may have further members that aren't given here. A pair of members is compared in the methods that have both. The methods disagree on it if two put it in opposite orders, each by more than any stated margin, and it's otherwise too close to tell if one is within that margin. Signs are counted likewise. A percentage is null where the mean size is within the margin. Agreement between methods doesn't show that they're right.", "quantities": [{"quantity": "the energy of the equation, per molecule, in eV", "methods_and_checks": ["Plane-wave PAW DFT in VASP 6.6.1, at 0 K with no vibrations. rev-vdW-DF2 relaxed the structures, and r²SCAN+rVV10, optB88-vdW and BEEF-vdW are single points on those. These calculations missed our marks against measured monolayers, as their changes of work function are off by 69 to 87%, mostly too negative, and their energies are unchecked. A second, harder search of 55 random layers found a packing over 0.1 eV lower for 3 of them, by up to 0.3 eV (16%). It moved their changes of work function, which depend strongly on the packing, by about 0.14 eV (12%) on average, and by up to 1.6 eV."], "members": [{"member": "R = butyl", "rev-vdW-DF2": -0.84, "r²SCAN+rVV10": -0.96, "optB88-vdW": -0.97, "BEEF-vdW": -0.54}, {"member": "R = phenyl", "note": "Not every molecule has a bond to the face, going by distances.", "rev-vdW-DF2": -0.84, "r²SCAN+rVV10": -0.97, "optB88-vdW": -1.0, "BEEF-vdW": -0.5}, {"member": "R = octyl", "rev-vdW-DF2": -1.17, "r²SCAN+rVV10": -1.3, "optB88-vdW": -1.46, "BEEF-vdW": -0.8}, {"member": "R = octadecyl", "rev-vdW-DF2": -2.02, "r²SCAN+rVV10": -2.18, "optB88-vdW": -2.65, "BEEF-vdW": -1.42}], "agreement": {"margin": 0.1, "all methods": {"on_each_member's_sign": {"agree": 4, "disagree": 0}, "on_each_pair's_order": {"agree": 5, "disagree": 0, "too_close_to_tell": 1}}, "r²SCAN+rVV10 against rev-vdW-DF2": {"on_each_member's_sign": {"agree": 4, "disagree": 0}, "on_each_pair's_order": {"agree": 5, "disagree": 0, "too_close_to_tell": 1}, "mean_difference": -0.135, "mean_absolute_difference_as_percent_of_the_mean_size": 11.1, "mean_absolute_difference_in_changes_between_members_as_percent_of_their_mean_size": 3.1}, "optB88-vdW against rev-vdW-DF2": {"on_each_member's_sign": {"agree": 4, "disagree": 0}, "on_each_pair's_order": {"agree": 5, "disagree": 0, "too_close_to_tell": 1}, "mean_difference": -0.302, "mean_absolute_difference_as_percent_of_the_mean_size": 24.8, "mean_absolute_difference_in_changes_between_members_as_percent_of_their_mean_size": 42.1}, "BEEF-vdW against rev-vdW-DF2": {"on_each_member's_sign": {"agree": 4, "disagree": 0}, "on_each_pair's_order": {"agree": 5, "disagree": 0, "too_close_to_tell": 1}, "mean_difference": 0.402, "mean_absolute_difference_as_percent_of_the_mean_size": 33.1, "mean_absolute_difference_in_changes_between_members_as_percent_of_their_mean_size": 24.0}}}, {"quantity": "the change of work function, in eV", "methods_and_checks": ["Plane-wave PAW DFT in VASP 6.6.1, at 0 K with no vibrations. rev-vdW-DF2 relaxed the structures, and r²SCAN+rVV10, optB88-vdW and BEEF-vdW are single points on those. These calculations missed our marks against measured monolayers, as their changes of work function are off by 69 to 87%, mostly too negative, and their energies are unchecked. A second, harder search of 55 random layers found a packing over 0.1 eV lower for 3 of them, by up to 0.3 eV (16%). It moved their changes of work function, which depend strongly on the packing, by about 0.14 eV (12%) on average, and by up to 1.6 eV."], "members": [{"member": "R = butyl", "rev-vdW-DF2": -2.8, "r²SCAN+rVV10": -2.9, "optB88-vdW": -2.83, "BEEF-vdW": -2.72}, {"member": "R = phenyl", "note": "Not every molecule has a bond to the face, going by distances.", "rev-vdW-DF2": -1.42, "r²SCAN+rVV10": -1.47, "optB88-vdW": -1.4, "BEEF-vdW": -1.33}, {"member": "R = octyl", "rev-vdW-DF2": -2.81, "r²SCAN+rVV10": -2.9, "optB88-vdW": -2.76, "BEEF-vdW": -2.74}, {"member": "R = octadecyl", "rev-vdW-DF2": -2.8, "r²SCAN+rVV10": -2.89, "optB88-vdW": -2.65, "BEEF-vdW": -2.73}], "agreement": {"margin": 0.3, "all methods": {"on_each_member's_sign": {"agree": 4, "disagree": 0}, "on_each_pair's_order": {"agree": 3, "disagree": 0, "too_close_to_tell": 3}}, "r²SCAN+rVV10 against rev-vdW-DF2": {"on_each_member's_sign": {"agree": 4, "disagree": 0}, "on_each_pair's_order": {"agree": 3, "disagree": 0, "too_close_to_tell": 3}, "mean_difference": -0.0825, "mean_absolute_difference_as_percent_of_the_mean_size": 3.4, "mean_absolute_difference_in_changes_between_members_as_percent_of_their_mean_size": 3.6}, "optB88-vdW against rev-vdW-DF2": {"on_each_member's_sign": {"agree": 4, "disagree": 0}, "on_each_pair's_order": {"agree": 3, "disagree": 0, "too_close_to_tell": 3}, "mean_difference": 0.0475, "mean_absolute_difference_as_percent_of_the_mean_size": 2.5, "mean_absolute_difference_in_changes_between_members_as_percent_of_their_mean_size": 13.7}, "BEEF-vdW against rev-vdW-DF2": {"on_each_member's_sign": {"agree": 4, "disagree": 0}, "on_each_pair's_order": {"agree": 3, "disagree": 0, "too_close_to_tell": 3}, "mean_difference": 0.0775, "mean_absolute_difference_as_percent_of_the_mean_size": 3.2, "mean_absolute_difference_in_changes_between_members_as_percent_of_their_mean_size": 1.7}}}]}